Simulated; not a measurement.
{"formula": "CaFe3N3", "space_group": "P2_1/m", "property": "effective masses", "method": {"name": "r²SCAN without spin–orbit coupling or phonons, as the bare bands' conductivity masses, averaged over each edge's carriers at 300 K", "program": "The DFT code and BoltzTraP2 26.3.1"}, "notes": ["A carrier's mass is the harmonic mean over directions.", "The distance to the next band is the least at one k-point, among the states within 0.1 eV of the edge.", "The masses are averaged over magnetic domains.", "The moments are held in their order, which a real crystal may have lost at 300 K. Another order, even of nearly the same energy, can halve or double a heavy mass.", "The remaining notes are on the crystal's structure and ground state.", "r²SCAN can choose the wrong magnetic order, or give one to a crystal that really has none."], "caution": "Some of these results are doubtful; see the notes after them.", "values": {"electron_mass_mₑ": 4.5, "electron_masses_by_direction_mₑ": {"along b": 3.2, "along [101]": 3.8, "along [10−1]": 12}, "electron_density_of_states_mass_mₑ": 8.3, "effective_density_of_conduction_states_at_300_K_per_cm3": 6e+20, "distance_to_the_next_conduction_band_of_its_spin_eV": 0.05, "hole_mass_mₑ": 1.9, "hole_masses_by_direction_mₑ": {"along b": 0.83, "at 7° from [101]": 3.0, "at 7° from [10−1]": 20}, "hole_density_of_states_mass_mₑ": 4.0, "effective_density_of_valence_states_at_300_K_per_cm3": 2e+20, "distance_to_the_next_valence_band_of_its_spin_eV": 0.01}, "structure": {"cell": {"a": 7.7, "b": 3.057, "c": 7.762, "beta": 116.61}, "sites": [["Ca", "2e", 0.1634, 0.25, 0.244], ["Fe", "2e", 0.1276, 0.25, 0.6421], ["Fe", "2e", 0.575, 0.25, 0.2892], ["Fe", "2e", 0.7012, 0.25, 0.0325], ["N", "2e", 0.1307, 0.25, 0.8948], ["N", "2e", 0.5824, 0.25, 0.7557], ["N", "2e", 0.8326, 0.25, 0.4967]], "relaxed_in": "r²SCAN", "starting_structure": "a guess, made by putting other elements into another crystal's structure, and relaxing or resizing it with learned potentials"}, "ground_state": {"method": "r²SCAN", "program": "dft", "energy_above_hull_meV_per_atom": 0, "magnetic_order": "antiferromagnetic"}, "notes_on_the_results": {"notes": ["The gap of these bands, 0.30 eV, is well under HSE06's, 1.04, but HSE06 can overstate the gaps of such compounds, so either may be the nearer.", "The real crystal may be a metal, without these band edges.", "The magnetic cell is twice as large as the crystal's primitive cell. That folds the bands, so the next band can be the same one, brought from another wavevector.", "The remaining notes are on the crystal's structure and ground state.", "In its magnetic order, a distortion strains the crystal by up to 0.5% and shifts atoms by up to 0.04 Å, which is averaged out in the structure that is given.", "Calculated moments can open a gap as narrow as this crystal's in one that is really a metal, as r²SCAN's do in TaSe₂, though a real gap may also be wider."], "on_the_method": {"known_error": "We have no test on magnets or on bands as narrow as its electrons', whose masses depend strongly on the functional, and whose real carriers often hop as small polarons."}}, "run_times": {"this_property": ["r²SCAN single point with band energies, 6 runs (28 atoms, 144 k-points, spin-polarised): from 34 s (bands at 1 k-point) to 2.6 min (bands at 295 k-points) on 16 vCPUs (AMD EPYC), summing to 9.6 min.", "BoltzTraP2, band interpolation and Boltzmann transport (28 atoms, 16 bands, 615 irreducible k-points): 10 s on 4 vCPUs (AMD EPYC).", "Together these used 2.6 vCPU-hours."]}}